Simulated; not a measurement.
{"material": "Pm-3m KNiF₃(100) on F-43m AlP(100)", "family": "junctions of semiconductors and insulators", "design": {"substrate": "AlP", "film": "KNiF3", "fit": 1}, "method": "One abrupt interface between two stoichiometric slabs in vacuum, at 0 K, with the film strained to the substrate. Indices are on the axes of each space group's standard setting. Each crystal was relaxed beforehand in r²SCAN+rVV10 in VASP. The learned potential PET-MAD ranked its faces and endings, and with D3 chose the arrangement, and but for magnetic metals and some other magnets set the film's thinning and inner displacements and each slab's far face, which DFT holds as they are. r²SCAN+rVV10 in our DFT code (PAW, 480 eV, dipole correction) relaxed up to 6 Å on each side of the interface, and the same atoms of each slab alone, for up to three pairs of endings. The values are those of the pair with the highest work of separation less the cost of its two cuts, which is the potential's less what the bare slabs gain in DFT. Band edges are those of the unstrained bulk crystals in HSE06, plus any spin–orbit shift from r²SCAN in VASP, lined up by the atoms' potentials in each slab's middle, and followed to the interface along any field there.", "check_against_measurements": {"summary": "The valence offsets were compared with published measurements on 103 pairs, whatever face was measured, and the conduction offsets on 40, many of them derived from measured gaps. They were 0.91 and 0.93 eV off (root mean square). Half of the valence offsets were within 0.38 eV, but 19 missed by over 1 eV, and the worst by 3.9 eV. Sorted afterwards, those with a face that is said to be made neutral by a partly filled plane, or with a warning of a field, did no better than predicting no change, and those with a gap of over 6 eV were about 1.2 eV off. The work and the dipole are unchecked. About a fifth of the library was added after this comparison: most of its magnets, ordered alloys and semimetals, every crystal of over 24 atoms, and those with Pr, Nd or a noble gas.", "properties": {"valence offset": {"bar": "missed, with a mean error in a change of 0.92 eV, against a bar of 0.35 and 1.76 for predicting no change", "least_change_taken_as_resolved": "0.95 eV"}, "conduction offset": {"bar": "missed, with a mean error in a change of 0.70 eV, against a bar of 0.35 and 1.42 for predicting no change", "least_change_taken_as_resolved": "0.95 eV"}}}, "known_limit": "Our DFT code often warns that a k-mesh, which is shifted off Γ, lacks the crystal's symmetry. For 107 bulk crystals with that warning, the HSE06 gaps were within 0.1 eV of VASP's. Its effect on the slabs is untested.", "warnings": ["HSE06 can miss a magnet's gap by over 1 eV. It makes those of iron(III)'s and chromium(III)'s oxides too wide, and those of manganese(II)'s compounds too narrow.", "Nothing tests how far the two crystals would react in time, or whether this interface could be grown. Other faces, endings or oxygen contents can give very different values."], "caution": "Some of these results are doubtful; see the notes after them.", "substrate": {"formula": "AlP", "space_group": "F-43m", "lattice_lengths_A": [5.464, 5.464, 5.464], "face": "(100)", "cells_in_the_ending": 2, "outer_planes_before_relaxing": "Al, P₂ at 1.4 Å, Al₂ at 2.7 Å", "on_the_relaxed_bare_face": "each element's outermost atom lies at a depth of 0.0 Å for Al and 0.0 Å for P", "hse06_gap_eV": 2.27, "r2scan_rvv10_gap_without_spin_orbit_coupling_eV": 1.86, "spin_orbit_coupling_included": false, "bare_ionisation_energy_eV": 6.11, "bare_electron_affinity_eV": 3.84}, "film": {"formula": "KNiF3", "space_group": "Pm-3m", "lattice_lengths_A": [3.974, 3.974, 3.974], "face": "(100)", "cells_in_the_ending": 1, "outer_planes_before_relaxing": "Ni₂F₄, K₂F₂ at 2.0 Å", "on_the_relaxed_bare_face": "each element's outermost atom lies at a depth of 0.0 Å for F, 0.1 Å for Ni and 2.0 Å for K", "space_group_note": "The group is that without the spins. The cell was relaxed in a magnetic order of lower symmetry.", "note": "The lattice lengths are the unstrained crystal's, and the bare levels the strained film's.", "hse06_gap_eV": 6.24, "r2scan_rvv10_gap_without_spin_orbit_coupling_eV": 3.26, "spin_orbit_coupling_included": false, "bare_ionisation_energy_eV": 7.88, "bare_electron_affinity_eV": 1.64}, "fit": "1 cell of KNiF₃(100) on 2 of AlP(100), with [01-1] along [001], in 29.9 Å² and 78 atoms; the film is strained by −2.8% and −2.8% in the plane and +1.9% along its normal", "values": {"valence_offset_eV": -1.88, "conduction_offset_eV": 2.1, "work_of_separation_J_per_m2": 1.5, "shortest_distance_across_A": 1.77, "interface_dipole_eV": -0.1, "alignment": "straddling (type I), with the lower conduction edge in AlP and the higher valence edge in AlP"}, "standard_errors": {}, "definitions": {"valence_offset_eV": "The film's valence edge less the substrate's.", "conduction_offset_eV": "The film's conduction edge less the substrate's.", "work_of_separation_J_per_m2": "The energy to part the interface into two relaxed slabs, with the film still strained.", "shortest_distance_across_A": "The shortest distance between an atom of the substrate and one of the film.", "interface_dipole_eV": "How far joining raises the film's levels against the substrate's, from where a common vacuum level puts them."}, "search": ["the learned potential PET-MAD, with D3's dispersion, relaxed 32 placings of 4 pairs of endings, and has a work of separation of 1.03 J/m² for this one", "AlP(100) is made neutral by a partly filled outer plane, and ends, before relaxing and in 2 cells of its face, in Al, P₂ at 1.4 Å, Al₂ at 2.7 Å", "KNiF₃ ends, before relaxing and in one cell of its face, in Ni₂F₄, K₂F₂ at 2.0 Å", "the potential has no spin, and was given Mg in place of Ni"], "other_endings": ["in the same DFT with KNiF₃ ending in K₂F₂, Ni₂F₄ at 2.0 Å, which ranks 0.75 J/m² behind: valence offset −4.15 eV, conduction offset −0.18 eV, dipole −3.98 eV and work of separation 0.75 J/m², with a bare ionisation energy of 6.28 eV for KNiF₃ and F–Al nearest across (its joined cell's furthest atom, of Al, moved 0.69 Å; less sure, for a rearranged bare slab)", "in the same DFT with AlP ending in P, Al₂ at 1.4 Å, P₂ at 2.7 Å and KNiF₃ ending in K₂F₂, Ni₂F₄ at 2.0 Å, which ranks 1.61 J/m² behind: valence offset −0.19 eV, conduction offset +3.78 eV, dipole −1.28 eV and work of separation 0.20 J/m², with a bare ionisation energy of 7.37 eV for AlP, a bare ionisation energy of 6.28 eV for KNiF₃ and K–P nearest across (its joined cell's furthest atom, of Al, moved 0.50 Å; less sure, for states deep in a bare slab's gap)"], "bonding": "shortest distance across 1.77 Å (F–Al, the film's atom first); contacts within 1.17 times their covalent radii and 0.7 Å of both atoms' shortest: F–Al 3.3 per nm² at 1.77 Å, Ni–P 6.7 per nm² at 2.53 Å", "magnetism": ["bulk KNiF₃ is antiferromagnetic, with 1.7 µB on Ni, which came lowest from 4 collinear starts in VASP's r²SCAN before it was relaxed, by 38 meV for each magnetic atom; longer and non-collinear orders weren't tried, and the real crystal's may differ", "in our DFT code's spheres, which differ from VASP's, its magnetic atoms nearest the interface have 1.6 µB on Ni, against 1.6 µB on Ni at the bare face; inside the slab they have 1.6 µB on Ni", "KNiF₃'s cells are counted as magnetic ones, and its slab's moments needn't cancel", "with spins started as in the bulk, the joined cell has 0.0 µB, and its parts 0.0"], "moments_of_the_structures_atoms_bohr_magnetons": [-0.0, -0.0, 0.0, 0.0, 0.0, 0.0, -0.0, 0.0, -0.0, 0.0, -0.0, 0.0, 0.0, 0.0, -0.0, 0.0, -0.0, 0.0, -0.0, -0.0, 0.0, -0.0, -0.0, 0.0, -0.0, 0.03, -0.03, 0.0, 0.0, 0.04, 0.0, -0.04, 1.66, -0.0, 0.0, -1.66, 0.0, -0.0, -0.0, 0.0, -0.0, -0.0, 1.65, -0.0, 0.0, -1.65, 0.0, -0.0, -0.0, 0.0, -0.0, -0.0, 1.65, -0.0, 0.0, -1.65, 0.0, -0.0, 0.0, 0.0, 0.0, -0.0, 1.65, -0.0, 0.0, -1.65, 0.0, -0.0, 0.0, -0.0, 0.0, 0.0, 1.59, -0.0, 0.0, -1.59, 0.0, -0.0], "structure": {"cell_A": [[3.863, 3.863, 0.0], [-3.863, 3.863, 0.0], [0.0, 0.0, 50.4]], "symbols": "Al P P Al Al P P Al Al P P Al Al P P Al Al P P Al Al P P Al Al P P Al K F K F Ni F F Ni F F K F K F Ni F F Ni F F K F K F Ni F F Ni F F K F K F Ni F F Ni F F K F K F Ni F F Ni F F", "substrate_atoms": 28, "positions_from_the_learned_potential_A": [[-1.93, 5.8, 6.53], [-1.93, 3.62, 6.51], [1.93, 4.12, 6.51], [-3.86, 3.86, 7.91], [-0.0, 3.86, 7.92], [-0.02, 5.79, 9.3], [0.02, 1.93, 9.31], [-1.93, 5.8, 10.68], [1.93, 5.79, 10.66], [-1.93, 3.86, 12.03], [1.93, 3.86, 12.03], [-3.86, 3.86, 13.4], [0.0, 3.86, 13.4], [0.0, 5.8, 14.77], [0.0, 1.93, 14.77], [1.93, 1.93, 16.13], [-1.93, 1.93, 16.13], [-1.93, 3.86, 17.5], [1.93, 3.86, 17.5], [-0.0, 7.73, 18.87], [0.0, 3.86, 18.85], [-0.0, 5.78, 20.22], [-0.0, 1.94, 20.22], [-1.93, 5.79, 21.6], [-1.93, 1.93, 21.6], [-2.16, 3.86, 22.98], [2.16, 3.86, 22.97], [0.0, 3.86, 23.5], [0.0, 1.93, 43.84], [-1.93, 3.86, 43.89], [0.01, 5.79, 43.84], [1.93, 3.86, 43.89], [-1.93, 3.86, 41.89], [1.93, 5.79, 41.87], [0.0, 3.86, 41.87], [1.93, 3.86, 41.89], [-1.93, 5.79, 41.87], [0.0, 7.72, 41.87], [0.0, 5.79, 39.86], [1.93, 3.86, 39.87], [0.0, 1.93, 39.86], [-1.93, 3.86, 39.87], [1.93, 3.86, 37.86], [-1.93, 5.79, 37.86], [-3.86, 3.86, 37.86], [-1.93, 3.86, 37.86], [-1.93, 1.93, 37.86], [0.0, 3.86, 37.86], [0.0, 1.93, 35.84], [-1.93, 3.86, 35.84], [0.0, 5.79, 35.84], [1.93, 3.86, 35.84], [-1.93, 3.86, 33.81], [-1.93, 1.93, 33.81], [0.0, 3.86, 33.81], [1.93, 3.86, 33.81], [-1.93, 5.79, 33.81], [-3.86, 3.86, 33.81], [0.0, 5.79, 31.79], [1.93, 3.86, 31.79], [0.0, 1.93, 31.79], [-1.93, 3.86, 31.79], [1.92, 3.86, 29.79], [1.93, 1.93, 29.77], [0.0, 7.72, 29.71], [-1.92, 3.86, 29.79], [-1.93, 1.93, 29.76], [0.0, 3.87, 29.82], [-0.0, 1.92, 27.8], [-1.79, 3.86, 27.75], [0.01, 5.81, 27.8], [1.79, 3.86, 27.75], [-2.03, 3.86, 25.76], [1.92, 5.79, 25.79], [0.0, 3.85, 25.31], [2.04, 3.86, 25.76], [-1.92, 5.79, 25.79], [0.0, 0.01, 26.02]], "relaxed_positions_A": [[-1.93, 5.8, 6.53], [-1.93, 3.62, 6.51], [1.93, 4.12, 6.51], [-3.86, 3.86, 7.91], [-0.0, 3.86, 7.92], [-0.02, 5.79, 9.3], [0.02, 1.93, 9.31], [-1.93, 5.8, 10.68], [1.93, 5.79, 10.66], [-1.93, 3.86, 12.03], [1.93, 3.86, 12.03], [-3.86, 3.86, 13.4], [0.0, 3.86, 13.4], [0.0, 5.8, 14.77], [0.0, 1.93, 14.77], [1.93, 1.93, 16.13], [-1.93, 1.93, 16.13], [-1.93, 3.86, 17.5], [1.93, 3.86, 17.5], [-0.0, 7.73, 18.89], [0.0, 3.86, 18.88], [0.0, 5.78, 20.27], [0.0, 1.95, 20.27], [-1.93, 5.8, 21.66], [-1.93, 1.93, 21.66], [-2.17, 3.86, 23.06], [2.17, 3.86, 23.06], [0.0, 3.86, 23.6], [0.0, 1.93, 43.78], [-1.93, 3.86, 43.83], [0.0, 5.8, 43.78], [1.93, 3.86, 43.83], [-1.93, 3.86, 41.82], [1.93, 5.8, 41.81], [0.0, 3.86, 41.81], [1.93, 3.86, 41.82], [-1.93, 5.8, 41.81], [0.0, 7.73, 41.81], [-0.0, 5.79, 39.8], [1.93, 3.86, 39.81], [-0.0, 1.93, 39.8], [-1.93, 3.86, 39.81], [1.93, 3.86, 37.8], [-1.93, 5.8, 37.8], [-3.86, 3.86, 37.8], [-1.93, 3.86, 37.8], [-1.93, 1.93, 37.8], [0.0, 3.86, 37.8], [0.0, 1.93, 35.78], [-1.93, 3.86, 35.78], [0.0, 5.8, 35.78], [1.93, 3.86, 35.78], [-1.93, 3.86, 33.75], [-1.93, 1.93, 33.75], [0.0, 3.86, 33.75], [1.93, 3.86, 33.75], [-1.93, 5.8, 33.75], [-3.86, 3.86, 33.75], [0.0, 5.8, 31.72], [1.93, 3.86, 31.72], [0.0, 1.93, 31.72], [-1.93, 3.86, 31.72], [1.93, 3.86, 29.69], [1.93, 1.93, 29.71], [0.0, 7.72, 29.67], [-1.92, 3.86, 29.69], [-1.93, 1.93, 29.71], [0.0, 3.87, 29.77], [0.0, 1.93, 27.73], [-1.81, 3.86, 27.66], [0.0, 5.8, 27.73], [1.82, 3.86, 27.66], [-2.04, 3.86, 25.59], [1.91, 5.79, 25.72], [0.0, 3.83, 25.37], [2.04, 3.86, 25.59], [-1.9, 5.79, 25.72], [0.0, 0.02, 26.01]], "largest_force_eV_per_A": 0.049}, "notes_on_the_results": {"warnings": ["AlP's bare levels, and so the dipole, are those of its partly filled plane, and may be far from a real surface's. So may the line-up, where the crystals hardly bond.", "The slab of KNiF₃ carries a field, by which its levels are put 0.12 eV higher at the interface than in its middle. The values are less sure for that.", "In the slab of KNiF₃, the elements' potentials have shifted from the bulk's by amounts that differ by 0.29 eV, and their mean places its edges.", "Alone, the slab of AlP has rearranged, moving an atom of Al by 1.3 Å, much as in the joined cell. Its bare levels are that slab's, and the work is measured against it."]}, "run_times": ["structure search with the learned potential PET-MAD and D3 (78 atoms): 184 s on 16 vCPUs (AMD EPYC).", "r²SCAN+rVV10 potentials and edges of a bulk crystal in our DFT code, 2 runs (2 to 10 atoms): 12 s each on 16 vCPUs (AMD EPYC, Intel Xeon).", "HSE06 band edges of a bulk crystal in our DFT code, 2 runs (2 to 10 atoms): 4 to 20 s each on 16 vCPUs (AMD EPYC).", "r²SCAN+rVV10 relaxation of a slab in our DFT code, 7 runs (28 to 78 atoms): 17 to 1,543 s each on 16 vCPUs (AMD EPYC, Intel Xeon).", "r²SCAN+rVV10 single point of a slab in our DFT code, 7 runs (28 to 78 atoms): 10 to 308 s each on 16 vCPUs (AMD EPYC, Intel Xeon)."]}